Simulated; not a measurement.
{"property": "ideal shear strength", "host": "Ru", "host_structure": "fcc", "load": "shear on (1 1 0) along [1 -1 0]", "series": ["Ideal strengths of fcc Ru", "The ideal strength of fcc crystals in shear on (1 1 0) along [1 -1 0]"], "definition": "The crystal's (1 1 0) planes, whose normal is z, are sheared evenly towards [1 -1 0], which is x, with its atoms and the other five stresses relaxed. The ideal strength is the first peak of the true stress against the engineering strain, along a path that keeps the cell's periodicity and the symmetry that the load leaves. It is an upper bound for a crystal with no defects, and real ones usually fail far below it.", "method": "r²SCAN, PBEsol and RPBE each relaxed the crystal and followed its own path, in VASP 6.6.1 (a patched build), in a cell of 1 atom with 19,683 k-points and Methfessel–Paxton smearing of 0.16 eV. All values are from plane waves to 600 eV and the PAW dataset Ru_sv_GW. Stresses were corrected for the basis's Pulay stress. An optimiser of ours relaxed whatever the load's symmetry leaves free, until what was left should change the stress by about 1% or 0.02 GPa, though a point, even the peak, can be some 6% high where the crystal is about to give way. The highest point was then nudged, within that symmetry, and relaxed again more tightly. A fall of under 2% or 0.12 GPa isn't counted as a peak. The peak is the highest calculated point, so its strain can be off by half a step, and its stress can be about 2% low. The runs had no spin, and at the highest stress a start from parallel moments found no lower state. r²SCAN's path was tested near its highest stress, and further back if it was unstable there. The test took the phonons by finite displacements (Phonopy), at the 32 wavevectors of a supercell of 32 atoms with 216 k-points, and long waves in every direction from the elastic constants under that stress. It misses instabilities at other wavevectors, and any that has healed by that strain. Wavevectors are in the conventional cell's reciprocal vectors. There is no spin–orbit coupling, zero-point motion or temperature.", "known_errors": "On the cases calculated so far, the main method missed its check against published measurements, most of them taken from abstracts or at second hand: a crystal's lowest limit in shear differed from the stress at an indenter's first pop-in by 38% (1.9 GPa) at the median of 22 crystals, and was the higher in 12, and the order was right in 83% of the pairs whose measurements differ by over 30%. In a sample of cases, a finer k-mesh with less smearing moved most peaks by under 1%, but several metals' by up to 7%. Where a curve pauses, the mesh can also decide whether that pause counts as the first peak, and so change the value severalfold. Single points in a second code, our DFT code, on the same structures gave most peak stresses within 2%, and all over 1 GPa within 6%. A metal's first slope is less certain than its peak. ", "peak_stress_GPa": {"r2SCAN": 28.9, "PBEsol": 29.9, "RPBE": 26.0}, "agreement": "The methods span 3.9 GPa, or 14% of their mean size.", "strain_at_the_peak_percent": {"r2SCAN": 26.4, "PBEsol": 26.3, "RPBE": 26.3}, "how_the_path_ends": {"r2SCAN, PBEsol and RPBE": "The stress passes through a smooth peak."}, "earlier_instability": "In r²SCAN the path becomes unstable at about 11.1% strain and 15.3 GPa, which is 53% of its highest stress, by a soft phonon at q = (0, 0, 1). Beyond that the crystal would leave this path. It may fail there, or turn into a less symmetric form that carries more, which wasn't followed.", "peak_stress_over_modulus_under_this_load_r2SCAN": 0.226, "unstrained_crystal": {"space_group": "Fm-3m (225)", "conventional_cell_to_which_the_indices_refer": {"r2SCAN": {"a_ang": 3.785}, "PBEsol": {"a_ang": 3.769}, "RPBE": {"a_ang": 3.829}}, "modulus_under_this_load_from_the_elastic_constants_r2SCAN_GPa": 128, "the_same_from_a_parabola_through_the_path's_first_three_points_r2SCAN_GPa": 128, "structure_r2SCAN": {"cell_ang": [[-1.338, -1.892, 1.338], [1.338, -1.892, 1.338], [0.0, 0.0, 2.676]], "atoms_ang": ["Ru 0.000 0.000 0.000"]}}, "path_r2SCAN": {"columns": ["strain_percent", "stress_GPa", "energy_meV_per_atom", "volume_change_percent", "strain_along_z_percent", "the_Ru–Ru_bond_that_stretches_most_ang"], "rows": ["0.0 | 0.0 | 0.0 | 0.0 | 0.0 | 2.676", "1.4 | 1.78 | 1.1 | 0.0 | 0.0 | 2.686", "3.5 | 4.41 | 6.5 | 0.0 | 0.0 | 2.7", "7.0 | 9.27 | 26.6 | 0.2 | 0.0 | 2.726", "10.5 | 14.5 | 61.9 | 0.4 | 0.1 | 2.753", "14.0 | 19.3 | 112.2 | 0.7 | 0.2 | 2.782", "17.5 | 23.6 | 176.2 | 1.1 | 0.3 | 2.813", "21.0 | 26.8 | 252.2 | 1.5 | 0.3 | 2.845", "24.5 | 28.6 | 336.7 | 2.1 | 0.2 | 2.88", "26.4 | 28.9 | 384.5 | 2.3 | 0.0 | 2.9", "28.0 | 28.8 | 425.6 | 2.6 | -0.1 | 2.918", "29.8 | 27.7 | 470.0 | 2.8 | -0.6 | 2.939", "31.5 | 24.3 | 512.1 | 3.0 | -1.8 | 2.964"]}, "tests_of_stability_r2SCAN": {"columns": ["strain_percent", "lowest_phonon", "stiffness_of_the_softest_long_wave_GPa"], "rows": ["7.0 | 2.83 THz at q = (0, 0, 1) | 132.9", "10.5 | 1.14 THz at q = (0, 0, 1) | 133.1", "14.0 | 2.62i THz at q = (0, 0, 1) | 126.6", "24.5 | 5.62i THz at q = (0, 0, 1) | 42.4"]}, "path_PBEsol_strain_percent_and_stress_GPa": "0.0 0.0; 1.4 1.8; 3.5 4.55; 7.0 9.65; 10.5 15.1; 14.0 20.0; 17.5 24.4; 21.0 27.8; 24.5 29.6; 26.3 29.9; 28.0 29.6; 29.8 28.5; 31.5 25.2", "path_RPBE_strain_percent_and_stress_GPa": "0.0 0.0; 1.4 1.62; 3.5 4.05; 7.0 8.46; 10.5 13.2; 14.0 17.5; 17.5 21.3; 21.0 24.2; 24.5 25.8; 26.3 26.0; 28.0 25.8; 29.8 24.9; 31.5 22.2", "at_the_highest_stress_r2SCAN": {"space_group": "C2/m (12)", "stresses_xx_yy_zz_yz_xz_xy_GPa_tension_positive": [-0.01, 0.0, 0.0, 0.0, 28.9, 0.0], "bonds_in_the_cell_with_their_lengths_unstrained_and_here_ang": ["2 Ru–Ru: 2.68 to 2.90", "1 Ru–Ru: 2.68 to 2.77", "1 Ru–Ru: 2.68 to 2.67", "2 Ru–Ru: 2.68 to 2.55"], "structure": {"cell_ang": [[-0.98, -1.943, 1.338], [1.687, -1.943, 1.338], [0.706, 0.0, 2.677]], "atoms_ang": ["Ru 0.000 0.000 0.000"]}}, "run_times": ["r²SCAN relaxation of the crystal, in VASP (1 atoms): 188 s on 16 vCPUs (AMD EPYC).", "r²SCAN relaxations along the path, in VASP, 3 runs (1 atoms): 1,203 to 1,550 s each on 16 vCPUs (AMD EPYC).", "r²SCAN single point at the peak, and a trial of moments, in VASP (1 atoms): 1,296 s on 16 vCPUs (AMD EPYC).", "r²SCAN phonons and stiffness of the unstrained crystal, in VASP (32 atoms): 2,394 s on 32 vCPUs (AMD EPYC).", "r²SCAN phonons and stiffness of the strained crystal, in VASP, 4 runs (32 atoms): 5,227 to 7,792 s each on 32 vCPUs (AMD EPYC, Intel Xeon).", "PBEsol relaxation of the crystal, in VASP (1 atoms): 27 s on 16 vCPUs (AMD EPYC).", "PBEsol relaxations along the path, in VASP (1 atoms): 1,209 s on 16 vCPUs (AMD EPYC).", "RPBE relaxation of the crystal, in VASP (1 atoms): 34 s on 16 vCPUs (AMD EPYC).", "RPBE relaxations along the path, in VASP, 2 runs (1 atoms): 302 to 1,244 s each on 16 vCPUs (AMD EPYC)."]}